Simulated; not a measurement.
{"formula": "YNi4Zn", "space_group": "P-6m2", "property": "magnetic ground state among collinear orders", "method": {"name": "r²SCAN", "program": "dft", "known_error": "On metals of V to Ni other than oxides and halides in our tests, it told rightly whether a magnet has a net moment or is an antiferromagnet in 82 of 96, made strong magnets' net moments 14% too large on average, and gave moments to 13 of 22 that have no magnetic order. Its competing phases and elements may have used any of our builds. Put on one zero, their energies agreed within 0.13 meV per atom in nine of ten, but about one magnetic run in fifty ended in another state."}, "notes": ["The moments are spins alone, and a site's is that within a sphere whose radius is about 0.4 of its atom's shortest bond.", "A label such as Ni1 counts that element's sites, in the structure's order."], "caution": "Some of these results are doubtful; see the notes after them.", "structure": {"cell": {"a": 4.938, "c": 3.9}, "sites": [["Y", "1a", 0, 0, 0], ["Ni", "1c", "1/3", "2/3", 0], ["Ni", "3k", 0.4975, 0.5025, 0.5], ["Zn", "1e", "2/3", "1/3", 0]], "relaxed_in": "r²SCAN", "starting_structure": "a guess, made by putting other elements into another crystal's structure, and relaxing or resizing it with learned potentials"}, "values": {"magnetic_order": "ferromagnetic", "kind_of_order_is_decided_in_this_method": false, "net_moment_μB_per_formula_unit": 0.24, "magnetisation_T": 0.034, "site_moments_μB": {"Ni1": 0.06, "Ni2": 0.09}, "spin_polarisation_at_fermi_level_percent": -24, "list_of_orders": [{"order": "parallel spins", "energy_meV_per_magnetic_atom": -0.3}, {"order": "no moments", "energy_meV_per_magnetic_atom": 0}]}, "ground_state": {"method": "r²SCAN", "program": "dft", "energy_above_hull_meV_per_atom": 23}, "notes_on_the_results": {"notes": ["By their coarse meshes of k-points, the list's energies can be several meV off.", "The polarisation is averaged over about 0.1 eV, and is negative since it favours the minority spin.", "The crystal lies 23 meV per atom above another structure of this formula, one built by analogy with a form of TbNi₄Al, in space group Cmmm.", "The magnetic order is undecided, since the lowest states are too close to rank with confidence. The values are for one of them. DFT often gives a metal weak moments that the real one lacks, so this one's may not be real.", "This is the lowest state found from eight collinear starts. The list's distances and energies, per Ni, are from rougher runs with fewer k-points, on the structure relaxed from parallel spins. With the two compared states relaxed and with the full k-points, the best other state lies 0.2 meV per Ni higher."]}}